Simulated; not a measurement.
{"film": "amorphous Ga–Zn oxide (Ga:Zn = 1:1)", "defect": "an oxygen vacancy", "series": "Oxygen vacancies in amorphous Ga–Zn oxide (Ga:Zn = 1:1), from site to site", "method": "Plane-wave PAW DFT in our DFT code, at the one k-point (¼, ¼, ¼) and at the film's own fixed lattice. r²SCAN found the structures, with the middle of a smooth cutoff at 330 eV in the searches and then at 540 eV. HSE06, DD-PBE0 and HISS are single points at those structures, at 510 eV. DD-PBE0 has 1/ε∞ = 0.306 of exact exchange, by the film's calculated ε∞, and HISS is a double range-separated hybrid. An even number of electrons was relaxed without spin, and then tested for a lower magnetic state in r²SCAN, but in the hybrids only at saddles with a narrow gap. \"HSE06, relaxed\" is no single point, but has each structure converged again in HSE06. At each charge DFT relaxed starting structures about the site, and for a full shell that stayed there a learned potential proposed more. The lowest form at the site was taken, which needn't be the lowest in the cell. Where hops were searched, it then settled, step by step, into any lower minimum that it reaches with its electrons kept, either over less than 0.2 eV or, if that minimum is no hop away, by a way no higher than its lowest hop. Values are for the settled form unless they say otherwise. A vacancy lies at that O site of the perfect film which is left over when all O are matched to those by the least movement, so it can move while trapped electrons stay on some of the same metals. An ionised one often settles at another site, and its main level then includes that move. Annealing, which wasn't done, would let an ionised one find lower sites and the glass close up further about it, and so raise its levels. A hop moves an O or H by over 1.5 Å to another site, or changes what an H is bonded to. It keeps any trapped electrons at every minimum and saddle on its way, and in r²SCAN has a barrier back of at least 0.15 eV. Its barrier is r²SCAN's highest saddle over the start, with no zero-point energy or correction for images. Where it has several, those within 0.1 eV of that one were tested too, and some lower ones, as where its prefactor is large. Its rate adds the waiting time over any of them that lengthens the wait by a quarter or more in some method. An untested one may still be the slowest. A rate is along that one way, and counts no time in any minimum but the start. A hop's end may fall further. A single hop may be undone, so these aren't the activation energies of diffusion. Climbing-image nudged elastic bands (NEBs) ran towards the likeliest neighbouring minima. A saddle was sought at each hump, and any that converged was relaxed down both sides, until saddles, or NEBs with no hump, joined the two ends, or a few rounds had run. The lowest hops found are given, with each sort of end in turn. Rates are from harmonic transition-state theory with quantum modes and no thermal expansion, times Skodje and Truhlar's tunnelling factor for a parabolic barrier. A prefactor is one saddle's rate divided by exp(−barrier/kT), so it includes the zero-point energy, which the barrier leaves out. Every method's rate has r²SCAN's prefactor, in which any other mode within 15 cm⁻¹ of zero counts as 15. The modes are the whole cell's, at the lower cutoff. Structures and charges are r²SCAN's. In, Ga and Zn count as bonded to O within 2.65, 2.35 and 2.5 Å, and to H within 2.45, 2.2 and 2.25. A bond to O is broken or made if it passes that by 0.15 Å on both sides. Coordinates are in Å from the O, the vacant site, the H or the middle of two H.", "film's_making": "The film is modelled by 8 cubic, periodic and stoichiometric cells of 162 atoms, with no surface and no hydrogen of their own. A learned potential cooled each from a melt, at 10 K/ps from 1,900 to 700 K, at no pressure. r²SCAN relaxed the cells to zero pressure, though a cube keeps a shear stress of about 1 GPa, and aged them: it put a vacancy (neutral, and +2) or a proton at each O, or a hydride beside each metal atom, relaxed, undid that and relaxed again, and kept any form that was over 0.04 eV lower with no O–O or metal–metal bond. A wider search can still find lower ones. A sputtered or ALD film isn't made so, and its structure may differ.", "known_errors": "At 34 sites r²SCAN's search was repeated with twice the effort and another seed. Of their 50 lowest barriers, 37 stayed within 0.05 eV. The rest moved by a median of 24%, and three several-fold, mostly as the defect began in another form. At the full cutoff and with opposite finite differences, 12 hops' r²SCAN prefactors moved by 0.08 of a decade (root mean square; 20%), but the harmonic approximation itself wasn't tested. Converged again in cells eight times as large, in r²SCAN at the lower cutoff, 61 barriers moved by 0.10 eV (root mean square; 12% of their mean), and most where the defect rearranges the film widely. Nine more had saddles whose filled level lay over r²SCAN's conduction edge or within 0.3 eV of it, and at least four of those ionised. Even with their electrons kept at the defect, the nine fell by 25% on average (17% in HSE06 at those structures), and two by over 75%. At the same structures, 31 r²SCAN barriers differed in VASP by 0.05 eV (root mean square; 6%). Against the RPA at the same structures, 36 barriers of defects with H were on average 12% lower in r²SCAN, and 7 to 8% in HSE06 and DD-PBE0, while HISS's scattered by 12%. For 24 of bare vacancies, the root mean square difference was 5% in HSE06 and DD-PBE0, 10% in r²SCAN and 14% in HISS. ", "lab_check": "We found no measured barrier or rate that is known to be this defect's, so these values are unchecked. Models of films' anneals and transistors' drift that were built on like calculations have missed their tests against measurements.", "cell": {"atoms": "Ga36 Zn36 O90", "side_Å": 12.53, "film's_density_g/cm³": 5.17}, "site": "cell 2, site 155 (GaZn2), an O that was chosen at random, apart from its cell's others", "charges": [{"charge": "+2", "start": {"vacant_O_site_in_the_perfect_film": {"its_metals_(and_how_many_O_each_has)": "Ga at 1.76 Å (4 O), Zn at 1.89 Å (4 O), Zn at 1.97 Å (5 O)", "Bader_charge_e": -1.29, "electron's_potential_energy_over_the_mean_at_O_eV": 0.39}}, "search": "12 relaxations at neighbouring places, 25 NEBs and 22 saddles", "hops": [{"hop": "the vacancy moves", "saddles_on_the_way": 1, "film's_change": {"furthest_move": "O by 1.53 Å", "move_over_0.5_Å": "3 O and 2 Zn", "bonds_broken": "3 Ga–O and 4 Zn–O", "bonds_made": "2 Zn–O"}, "saddle": {"its_unstable_mode_moves_most": "O", "moving_O's_metals": "Ga at 1.74 Å (4 O), Zn at 1.88 Å (4 O)", "atoms_within_3.5_Å_of_the_moving_O_xyz": "O 0.00 0.00 0.00; Ga -0.42 1.65 -0.37; Zn 1.32 -0.46 1.26; Zn -2.22 0.19 1.46; O 2.44 -1.52 -0.07; Zn 2.05 -0.92 -1.79; O -1.70 2.09 1.12; O -1.03 1.95 -2.03; O 0.11 -3.14 0.64; O -1.67 -1.36 2.41; O 2.88 0.69 1.43; O 1.02 -1.70 2.77; O 0.15 3.41 -0.08", "imaginary_wavenumber_cm⁻¹": 142}, "end": {"metals_about_the_emptied_site": "Ga2Zn"}, "end_over_the_start_eV": {"r²SCAN": 0.45, "HSE06": 0.38, "DD-PBE0": 0.31, "HISS": 0.15, "HSE06, relaxed": 0.38}, "barrier_eV": {"r²SCAN": 0.65, "HSE06": 0.61, "DD-PBE0": 0.57, "HISS": 0.48, "HSE06, relaxed": 0.61}, "barrier's_range_across_methods": {"eV": 0.17, "percent_of_their_mean": 28}, "zero-point_change_eV": 0.04, "rates": {"100 °C": {"prefactor_THz": 1.6, "log10_of_the_rate_per_second": {"r²SCAN": 3.4, "HSE06": 3.9, "DD-PBE0": 4.5, "HISS": 5.7, "HSE06, relaxed": 3.9}, "range_in_decades": 2.3}, "250 °C": {"prefactor_THz": 2.2, "log10_of_the_rate_per_second": {"r²SCAN": 6.1, "HSE06": 6.4, "DD-PBE0": 6.8, "HISS": 7.7, "HSE06, relaxed": 6.4}, "range_in_decades": 1.6}, "400 °C": {"prefactor_THz": 2.4, "log10_of_the_rate_per_second": {"r²SCAN": 7.5, "HSE06": 7.8, "DD-PBE0": 8.1, "HISS": 8.8, "HSE06, relaxed": 7.8}, "range_in_decades": 1.2}}}, {"hop": "the vacancy moves", "saddles_on_the_way": 3, "at_the_highest": "a rearrangement on the way", "film's_change": {"furthest_move": "O by 1.74 Å", "move_over_0.5_Å": "8 O, 6 Zn and 1 Ga", "bonds_broken": "3 Ga–O and 7 Zn–O", "bonds_made": "2 Ga–O and 4 Zn–O"}, "saddle": {"its_unstable_mode_moves_most": "Zn", "moving_O's_metals": "Zn at 1.89 Å (4 O), Zn at 1.91 Å (4 O), Zn at 1.93 Å (4 O)", "atoms_within_3.5_Å_of_the_moving_O_xyz": "O 0.00 0.00 0.00; Zn -0.26 0.77 -1.71; Zn 1.26 0.71 1.25; Zn 0.49 -1.76 -0.61; Zn -1.69 0.54 2.18; O -0.02 0.86 2.86; O -0.76 2.66 -1.34; O 2.04 -0.73 2.22; O -1.14 -2.44 -1.68; O 1.19 -2.95 0.86; O 2.22 2.37 0.68; O 1.03 0.26 -3.14; O -1.87 0.09 -2.79; Zn 0.62 3.42 -0.23; O 1.72 -2.26 -2.04", "imaginary_wavenumber_cm⁻¹": 68}, "end": {"metals_about_the_emptied_site": "GaZn2"}, "end_over_the_start_eV": {"r²SCAN": -0.11, "HSE06": -0.15, "DD-PBE0": -0.21, "HISS": -0.4, "HSE06, relaxed": -0.15}, "barrier_eV": {"r²SCAN": 0.92, "HSE06": 0.98, "DD-PBE0": 0.97, "HISS": 0.9, "HSE06, relaxed": 0.98}, "barrier's_range_across_methods": {"eV": 0.09, "percent_of_their_mean": 9}, "zero-point_change_eV": 0.03, "other_saddles_that_slow_it": [{"over_r²SCAN's_highest_eV": {"r²SCAN": -0.06, "HSE06": -0.1, "DD-PBE0": -0.14, "HISS": -0.22}, "imaginary_wavenumber_cm⁻¹": 51, "zero-point_change_eV": 0.06, "prefactor_THz": {"100 °C": 0.28, "250 °C": 0.41, "400 °C": 0.48}}], "rates": {"100 °C": {"prefactor_THz": 0.69, "log10_of_the_rate_per_second": {"r²SCAN": -0.8, "HSE06": -1.4, "DD-PBE0": -1.3, "HISS": -0.3, "HSE06, relaxed": -1.5}, "range_in_decades": 1.2}, "250 °C": {"prefactor_THz": 0.85, "log10_of_the_rate_per_second": {"r²SCAN": 2.9, "HSE06": 2.4, "DD-PBE0": 2.5, "HISS": 3.3, "HSE06, relaxed": 2.4}, "range_in_decades": 0.9}, "400 °C": {"prefactor_THz": 0.94, "log10_of_the_rate_per_second": {"r²SCAN": 4.8, "HSE06": 4.5, "DD-PBE0": 4.6, "HISS": 5.2, "HSE06, relaxed": 4.5}, "range_in_decades": 0.8}}, "notes": ["Its rates count the other saddle given too, while the barrier and the prefactor beside them are those of r²SCAN's highest alone. A height over it is from single points at both saddles, as the search left them, with spin tested only at a narrow gap. Relaxed HSE06 takes HSE06's."]}, {"hop": "the vacancy moves", "saddles_on_the_way": 2, "film's_change": {"furthest_move": "O by 2.27 Å", "move_over_0.5_Å": "7 O, 5 Zn and 4 Ga", "bonds_broken": "3 Ga–O and 5 Zn–O", "bonds_made": "3 Ga–O and 3 Zn–O"}, "saddle": {"its_unstable_mode_moves_most": "O", "moving_O's_metals": "Ga at 1.81 Å (4 O), Zn at 1.82 Å (3 O)", "atoms_within_3.5_Å_of_the_moving_O_xyz": "O 0.00 0.00 0.00; Ga 0.54 1.56 0.73; Zn -0.54 -1.64 0.58; Ga 0.86 0.87 -2.16; Ga -2.12 0.51 -1.38; O -0.78 -0.10 -2.48; O 0.75 2.34 -1.01; O 0.37 -2.52 -0.97; Zn 2.19 -1.71 -0.44; O -0.94 2.07 1.71; O 2.50 -0.01 -1.78; O -1.90 2.37 -1.09; O 0.59 -1.06 3.02; Zn -0.08 -1.89 -2.83; O 2.00 2.33 1.54; Ga -2.45 2.32 0.72", "imaginary_wavenumber_cm⁻¹": 150}, "end": {"metals_about_the_emptied_site": "GaZn2"}, "end_over_the_start_eV": {"r²SCAN": 0.48, "HSE06": 0.48, "DD-PBE0": 0.49, "HISS": 0.47, "HSE06, relaxed": 0.48}, "barrier_eV": {"r²SCAN": 1.18, "HSE06": 1.25, "DD-PBE0": 1.3, "HISS": 1.36, "HSE06, relaxed": 1.25}, "barrier's_range_across_methods": {"eV": 0.18, "percent_of_their_mean": 14}, "zero-point_change_eV": -0.01, "rates": {"100 °C": {"prefactor_THz": 0.98, "log10_of_the_rate_per_second": {"r²SCAN": -3.9, "HSE06": -4.9, "DD-PBE0": -5.5, "HISS": -6.4, "HSE06, relaxed": -4.9}, "range_in_decades": 2.4}, "250 °C": {"prefactor_THz": 0.94, "log10_of_the_rate_per_second": {"r²SCAN": 0.6, "HSE06": -0.1, "DD-PBE0": -0.5, "HISS": -1.1, "HSE06, relaxed": -0.1}, "range_in_decades": 1.7}, "400 °C": {"prefactor_THz": 0.92, "log10_of_the_rate_per_second": {"r²SCAN": 3.1, "HSE06": 2.6, "DD-PBE0": 2.3, "HISS": 1.8, "HSE06, relaxed": 2.6}, "range_in_decades": 1.4}}}]}, {"charge": "0", "start": {"vacant_O_site_in_the_perfect_film": {"its_metals_(and_how_many_O_each_has)": "Ga at 1.76 Å (4 O), Zn at 1.89 Å (4 O), Zn at 1.97 Å (5 O)", "Bader_charge_e": -1.29, "electron's_potential_energy_over_the_mean_at_O_eV": 0.39}, "trapped_electrons": {"of_the_highest_filled_level": "Ga with 3 O has 24% (and gains 0.84 e), Zn with 3 O has 17% (and gains 0.34 e)", "closest_of_those_metals": "Ga–Zn at 2.39 Å, against 2.98 in the perfect film"}}, "search": "13 relaxations at neighbouring places, 15 NEBs and 11 saddles", "ionising": "It can give electrons to the conduction band. In r²SCAN the lowest such way found has its top 1.90 eV over the start. That is only an upper bound, and has no rate, since the band lies well over its true edge at this k-point. That way is lower than any hop that was found at this charge, so in r²SCAN it would probably ionise first.", "hops": [{"hop": "the vacancy moves", "saddles_on_the_way": 1, "film's_change": {"furthest_move": "O by 3.26 Å", "move_over_0.5_Å": "1 O, 2 Zn and 1 Ga", "bonds_broken": "1 Ga–O and 2 Zn–O", "bonds_made": "1 Ga–O and 3 Zn–O"}, "saddle": {"its_unstable_mode_moves_most": "O", "moving_O's_metals": "Ga at 1.88 Å (4 O), Zn at 1.90 Å (4 O), Ga at 1.95 Å (4 O)", "atoms_within_3.5_Å_of_the_moving_O_xyz": "O 0.00 0.00 0.00; Ga -0.92 0.35 -1.60; Zn -0.37 -1.87 -0.03; Ga 1.38 1.22 0.63; O 0.05 2.19 1.53; Ga -1.52 2.30 0.53; O -0.93 2.34 -1.28; O 0.50 0.05 -2.78; O 1.37 -2.35 -1.12; O 1.71 2.27 -1.11; O -3.04 1.24 0.33; O -0.18 -2.87 1.63; Ga -0.10 -1.60 2.93; Ga 2.06 1.03 -2.46; O 1.65 -0.90 2.83", "imaginary_wavenumber_cm⁻¹": 182}, "end": {"trapped_electrons": {"of_the_highest_filled_level": "Ga with 3 O has 31% (and gains 0.98 e), Zn with 4 O has 11% (and gains 0.18 e)", "closest_of_those_metals": "Ga–Zn at 2.80 Å, against 3.46 in the perfect film"}, "metals_about_the_emptied_site": "GaZn2"}, "end_over_the_start_eV": {"r²SCAN": 0.73, "HSE06": 0.68, "DD-PBE0": 0.67, "HISS": 0.69, "HSE06, relaxed": 0.68}, "barrier_eV": {"r²SCAN": 2.02, "HSE06": 2.28, "DD-PBE0": 2.52, "HISS": 2.86, "HSE06, relaxed": 2.28}, "barrier's_range_across_methods": {"eV": 0.84, "percent_of_their_mean": 35}, "zero-point_change_eV": -0.09, "rates": {"100 °C": {"prefactor_THz": 140.0, "log10_of_the_rate_per_second": {"DD-PBE0": -19.9, "HISS": -24.5, "HSE06, relaxed": -16.6}, "range_in_decades": 7.8}, "250 °C": {"prefactor_THz": 99.0, "log10_of_the_rate_per_second": {"DD-PBE0": -10.3, "HISS": -13.5, "HSE06, relaxed": -8.0}, "range_in_decades": 5.6}, "400 °C": {"prefactor_THz": 84.0, "log10_of_the_rate_per_second": {"DD-PBE0": -5.0, "HISS": -7.5, "HSE06, relaxed": -3.1}, "range_in_decades": 4.3}}, "notes": ["At the saddle, in r²SCAN and HSE06, the highest filled level lies over the conduction edge or within 0.3 eV of it, so in a larger cell the band may take its electrons."]}]}], "note_on_the_runs": "A run of rough relaxations has up to four, with the time of all and the steps of the longest.", "run_times": ["rough r²SCAN relaxations of a search, in our DFT code, 7 runs (161 atoms): 320 to 1,809 s each on 4 vCPUs (AMD EPYC, Intel Xeon).", "rough r²SCAN bands, with their saddles and descents, in our DFT code, 40 runs (161 atoms): 146 to 8,348 s each on 4 vCPUs (AMD EPYC, Intel Xeon).", "r²SCAN saddle search and single point, in our DFT code, 5 runs (161 atoms): 209 to 506 s each on 8 vCPUs (AMD EPYC, Intel Xeon).", "single points in HSE06, DD-PBE0, HISS, with the search for lower states, in our DFT code, 8 runs (161 atoms): 39 to 173 s each on one H100.", "HSE06 saddle search and single point, in our DFT code, 4 runs (161 atoms): 25 to 35 s each on one H100.", "r²SCAN relaxation and single point, in our DFT code, 4 runs (161 atoms): 141 to 573 s each on 8 vCPUs (AMD EPYC, Intel Xeon).", "HSE06 relaxation and single point, in our DFT code, 4 runs (161 atoms): 21 to 26 s each on one H100.", "the whole cell's rough r²SCAN force constants, by finite differences, in our DFT code, 7 runs (161 atoms): 156 to 188 s each on one H100.", "single points in r²SCAN, HSE06, DD-PBE0, HISS, with the search for lower states, in our DFT code, 2 runs (161 atoms): 50 to 66 s each on one H100."]}